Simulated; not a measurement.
{"series": "Pairs of Al on a site of Si with a defect on a site of O in orthorhombic Si2N2O, at the charge -1", "what_changes": "the partner", "about": "These values are gathered from the members' own records, and the series may have further members that aren't given here. A pair of members is compared in the methods that have both. The methods disagree on it if two put it in opposite orders, each by more than any stated margin, and it's otherwise too close to tell if one is within that margin. Signs are counted likewise. A percentage is null where the mean size is within the margin. Agreement between methods doesn't show that they're right.", "quantities": [{"quantity": "the relaxation volume with the Fermi level tied to the valence band's edge, in Å³", "methods_and_checks": ["Plane-wave PAW DFT, from supercells' stresses, with each method on its own lattice. Against measurements, and as a share of their mean size, HSE06 missed the volumes of 12 dopants in Si, Ge, GaAs and diamond by 20% on average, the pressure shifts of 16 levels in Si, Ge, GaAs and InP by 19%, and the traceless dipoles of 6 defects in Si and diamond by 26%, with every clear sign right. Most of those levels' shifts are largely the band's own. No other host was checked, and so no oxide or nitride."], "members": [{"member": "N on a site of O", "note": "In the search this pair lay above its separated parts at every Fermi level, so it isn't bound, and would last only while they can't move.", "HSE06": 11.0, "DD-r²SCAN": 11.2, "r²SCAN": 12.1}, {"member": "a vacancy of O", "HSE06": 1.3, "DD-r²SCAN": 1.7, "r²SCAN": 2.4}], "agreement": {"margin": 0.7, "all methods": {"on_each_member's_sign": {"agree": 2, "disagree": 0}, "on_each_pair's_order": {"agree": 1, "disagree": 0}}, "DD-r²SCAN against HSE06": {"on_each_member's_sign": {"agree": 2, "disagree": 0}, "on_each_pair's_order": {"agree": 1, "disagree": 0}, "mean_difference": 0.3, "mean_absolute_difference_as_percent_of_the_mean_size": 4.9, "mean_absolute_difference_in_changes_between_members_as_percent_of_their_mean_size": 2.1}, "r²SCAN against HSE06": {"on_each_member's_sign": {"agree": 2, "disagree": 0}, "on_each_pair's_order": {"agree": 1, "disagree": 0}, "mean_difference": 1.1, "mean_absolute_difference_as_percent_of_the_mean_size": 17.9, "mean_absolute_difference_in_changes_between_members_as_percent_of_their_mean_size": 0.0}}}]}